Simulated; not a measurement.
{"series": "Wet etching by H₂O₂ with HF, as an oxidant, with 3 further water molecules: Ge–H, with SiH₃ or GeH₃ on the centre", "what_changes": "the number of GeH₃ groups on the centre", "about": "These values are gathered from the members' own records, and the series may have further members that aren't given here. A pair of members is compared in the methods that have both. The methods disagree on it if two put it in opposite orders, each by more than any stated margin, and it's otherwise too close to tell if one is within that margin. Signs are counted likewise. A percentage is null where the mean size is within the margin. Agreement between methods doesn't show that they're right.", "quantities": [{"quantity": "the free-energy barrier at 25 °C, in kJ/mol, as the largest rise from the separate reactants, their complex or an intermediate", "methods_and_checks": ["Each cluster is a free molecule, whose name gives the bond that breaks after a dash, or as atoms 1 and 2 of its SMILES, and one step's rate isn't a film's etch rate. The functionals' values are def2-TZVPD single points by PySCF 2.15.1, in SMD water unless another continuum is named, on B3LYP-D4's structures, which a learned potential proposed, and with B3LYP-D4's vibrations. Any CCSD(T) is Psi4 1.11's DLPNO, with MP2's correction to the basis limit and ωB97M-V's solvation. The separate reactants are the cluster alone, and the etchant with its waters, each at 1 mol/L but for water, which is pure. Every method's barrier is along the path whose top is the lowest found by ωB97M-V, though it may start from a minimum beside that path, and every method's highest free energy is on that same path, which needn't be the lowest by the other methods. These calculations missed their check against measurements. ωB97M-V's barriers are 13 kJ/mol (17%) off on average for molecules in water, and order 49 of 53 clearly different pairs rightly, but its differences are about as far off as the measured ones are large. Against films' etch rates it's 27 kJ/mol (30%) off for Si, Ge and their compounds, and 44 (54%) too low for metals' oxides. It orders only 24 of 35 clear pairs of films rightly, and wrongly makes nitride faster than silica in dilute HF, and Ge slower than Si in H₂O₂.", "In our oxidations by peroxides, ωB97M-V is on average 14 kJ/mol (about 12% of the barrier) above CCSD(T) at 100 highest saddles whose O–O is over 1.7 Å, by up to 49, but on average level with it at 292 shorter ones. So a barrier with a long O–O is probably too high, and its choice between two mechanisms with unlike O–O lengths is unreliable.", "The products' complex is the lowest oxidised form that was found, which may lie further steps beyond the last saddle.", "The etchant's parts start together, and the cost of bringing them together from a dilute bath is left out."], "members": [{"member": "Ge(SiH₃)₃–H", "note": "Oxidation in one step. Its zero leaves out the coming together of HF and H₂O₂ from a dilute bath, whose free energy is +10 kJ/mol by ωB97M-V at 1 mol/L, from three waters round each. Its record lists a doubt.", "ωB97M-V": 146.5, "PBE0-D3(BJ)": 114.5, "r²SCAN-D4": 78.7, "LC-ωPBE-D3(BJ)": 165.0, "ωB97M-V in C-PCM": 154.2}, {"member": "Ge(GeH₃)₃–H", "note": "Oxidation in one step. Its zero leaves out the coming together of HF and H₂O₂ from a dilute bath, whose free energy is +10 kJ/mol by ωB97M-V at 1 mol/L, from three waters round each. Its record lists a doubt.", "ωB97M-V": 139.7, "PBE0-D3(BJ)": 108.6, "r²SCAN-D4": 74.0, "LC-ωPBE-D3(BJ)": 157.4, "ωB97M-V in C-PCM": 155.9}], "agreement": {"margin": 4.0, "all methods": {"on_each_member's_sign": {"agree": 2, "disagree": 0}, "on_each_pair's_order": {"agree": 0, "disagree": 0, "too_close_to_tell": 1}}, "PBE0-D3(BJ) against ωB97M-V": {"on_each_member's_sign": {"agree": 2, "disagree": 0}, "on_each_pair's_order": {"agree": 1, "disagree": 0}, "mean_difference": -31.5, "mean_absolute_difference_as_percent_of_the_mean_size": 22.0, "mean_absolute_difference_in_changes_between_members_as_percent_of_their_mean_size": 13.2}, "r²SCAN-D4 against ωB97M-V": {"on_each_member's_sign": {"agree": 2, "disagree": 0}, "on_each_pair's_order": {"agree": 1, "disagree": 0}, "mean_difference": -66.8, "mean_absolute_difference_as_percent_of_the_mean_size": 46.6, "mean_absolute_difference_in_changes_between_members_as_percent_of_their_mean_size": 30.9}, "LC-ωPBE-D3(BJ) against ωB97M-V": {"on_each_member's_sign": {"agree": 2, "disagree": 0}, "on_each_pair's_order": {"agree": 1, "disagree": 0}, "mean_difference": 18.1, "mean_absolute_difference_as_percent_of_the_mean_size": 12.6, "mean_absolute_difference_in_changes_between_members_as_percent_of_their_mean_size": 11.8}, "ωB97M-V in C-PCM against ωB97M-V": {"on_each_member's_sign": {"agree": 2, "disagree": 0}, "on_each_pair's_order": {"agree": 0, "disagree": 0, "too_close_to_tell": 1}, "mean_difference": 12.0, "mean_absolute_difference_as_percent_of_the_mean_size": 8.4, "mean_absolute_difference_in_changes_between_members_as_percent_of_their_mean_size": 125.0}}}, {"quantity": "the path's highest free energy above the separate reactants at 25 °C, in kJ/mol", "methods_and_checks": ["Each cluster is a free molecule, whose name gives the bond that breaks after a dash, or as atoms 1 and 2 of its SMILES, and one step's rate isn't a film's etch rate. The functionals' values are def2-TZVPD single points by PySCF 2.15.1, in SMD water unless another continuum is named, on B3LYP-D4's structures, which a learned potential proposed, and with B3LYP-D4's vibrations. Any CCSD(T) is Psi4 1.11's DLPNO, with MP2's correction to the basis limit and ωB97M-V's solvation. The separate reactants are the cluster alone, and the etchant with its waters, each at 1 mol/L but for water, which is pure. Every method's barrier is along the path whose top is the lowest found by ωB97M-V, though it may start from a minimum beside that path, and every method's highest free energy is on that same path, which needn't be the lowest by the other methods. These calculations missed their check against measurements. ωB97M-V's barriers are 13 kJ/mol (17%) off on average for molecules in water, and order 49 of 53 clearly different pairs rightly, but its differences are about as far off as the measured ones are large. Against films' etch rates it's 27 kJ/mol (30%) off for Si, Ge and their compounds, and 44 (54%) too low for metals' oxides. It orders only 24 of 35 clear pairs of films rightly, and wrongly makes nitride faster than silica in dilute HF, and Ge slower than Si in H₂O₂.", "In our oxidations by peroxides, ωB97M-V is on average 14 kJ/mol (about 12% of the barrier) above CCSD(T) at 100 highest saddles whose O–O is over 1.7 Å, by up to 49, but on average level with it at 292 shorter ones. So a barrier with a long O–O is probably too high, and its choice between two mechanisms with unlike O–O lengths is unreliable.", "The products' complex is the lowest oxidised form that was found, which may lie further steps beyond the last saddle.", "The etchant's parts start together, and the cost of bringing them together from a dilute bath is left out."], "members": [{"member": "Ge(SiH₃)₃–H", "ωB97M-V": 146.5, "PBE0-D3(BJ)": 114.5, "r²SCAN-D4": 78.7, "LC-ωPBE-D3(BJ)": 165.0, "ωB97M-V in C-PCM": 154.2}, {"member": "Ge(GeH₃)₃–H", "ωB97M-V": 139.7, "PBE0-D3(BJ)": 108.6, "r²SCAN-D4": 74.0, "LC-ωPBE-D3(BJ)": 157.4, "ωB97M-V in C-PCM": 155.9}], "agreement": {"margin": 4.0, "all methods": {"on_each_member's_sign": {"agree": 2, "disagree": 0}, "on_each_pair's_order": {"agree": 0, "disagree": 0, "too_close_to_tell": 1}}, "PBE0-D3(BJ) against ωB97M-V": {"on_each_member's_sign": {"agree": 2, "disagree": 0}, "on_each_pair's_order": {"agree": 1, "disagree": 0}, "mean_difference": -31.5, "mean_absolute_difference_as_percent_of_the_mean_size": 22.0, "mean_absolute_difference_in_changes_between_members_as_percent_of_their_mean_size": 13.2}, "r²SCAN-D4 against ωB97M-V": {"on_each_member's_sign": {"agree": 2, "disagree": 0}, "on_each_pair's_order": {"agree": 1, "disagree": 0}, "mean_difference": -66.8, "mean_absolute_difference_as_percent_of_the_mean_size": 46.6, "mean_absolute_difference_in_changes_between_members_as_percent_of_their_mean_size": 30.9}, "LC-ωPBE-D3(BJ) against ωB97M-V": {"on_each_member's_sign": {"agree": 2, "disagree": 0}, "on_each_pair's_order": {"agree": 1, "disagree": 0}, "mean_difference": 18.1, "mean_absolute_difference_as_percent_of_the_mean_size": 12.6, "mean_absolute_difference_in_changes_between_members_as_percent_of_their_mean_size": 11.8}, "ωB97M-V in C-PCM against ωB97M-V": {"on_each_member's_sign": {"agree": 2, "disagree": 0}, "on_each_pair's_order": {"agree": 0, "disagree": 0, "too_close_to_tell": 1}, "mean_difference": 12.0, "mean_absolute_difference_as_percent_of_the_mean_size": 8.4, "mean_absolute_difference_in_changes_between_members_as_percent_of_their_mean_size": 125.0}}}]}